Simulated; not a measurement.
{"formula": "Nb3O7F", "space_group": "Cm", "property": "effective masses", "method": {"name": "r²SCAN without spin–orbit coupling or phonons, as the bare bands' conductivity masses, averaged over each edge's carriers at 300 K", "program": "The DFT code and BoltzTraP2 26.3.1", "known_error": "In our tests against HSE06 with spin–orbit coupling, r²SCAN's mean masses were 8% off for the electrons of 12 semiconductors and 13% off for the holes of nine, which were mostly too light."}, "notes": ["A carrier's mass is the harmonic mean over directions.", "The distance to the next band is the least at one k-point, among the states within 0.1 eV of the edge.", "Coordinates of k are in the reciprocal axes of the conventional cell.", "The remaining notes are on the crystal's structure and ground state.", "The gap in r²SCAN is typically 20 to 30% too narrow, by our tests."], "values": {"electron_mass_mₑ": 1.1, "electron_masses_by_direction_mₑ": {"at 4° from the normal to the ab plane": 0.52, "at 4° from a": 1.6, "along b": 3.6}, "electron_density_of_states_mass_mₑ": 1.5, "effective_density_of_conduction_states_at_300_K_per_cm3": 4.5e+19, "conduction_bottom_at": "zone-boundary point k = (1, 0, 0)", "distance_to_the_next_conduction_band_eV": 0.11, "hole_mass_mₑ": 2.1, "hole_masses_by_direction_mₑ": {"along c": 1.1, "along b": 2.7, "along a": 6.4}, "hole_density_of_states_mass_mₑ": 3.6, "effective_density_of_valence_states_at_300_K_per_cm3": 1.7e+20, "valence_top_at": "zone-boundary point k = (1, 0, −0.5)", "distance_to_the_next_valence_band_eV": 0.08}, "structure": {"cell": {"a": 10.667, "b": 6.418, "c": 3.943, "beta": 90.16}, "sites": [["Nb", "2a", 0, 0, 0], ["Nb", "2a", 0.3019, 0, 0.1137], ["Nb", "2a", 0.6045, 0, 0.0911], ["O", "2a", 0.302, 0, 0.5639], ["O", "2a", 0.6134, 0, 0.5434], ["O", "2a", 0.9913, 0, 0.5493], ["O", "4b", 0.1569, 0.192, 0.0439], ["O", "4b", 0.4475, 0.1922, 0.0556], ["F", "2a", 0.8024, 0, 0.0476]], "relaxed_in": "r²SCAN", "starting_structure": "a guess, made by putting other elements into another crystal's structure, and relaxing or resizing it with learned potentials"}, "ground_state": {"method": "r²SCAN", "program": "dft", "energy_above_hull_meV_per_atom": 1, "magnetic_order": "none"}, "run_times": {"this_property": ["r²SCAN single point with band energies (11 atoms, 72 k-points, bands at 114 k-points): 18 s on 4 vCPUs (AMD EPYC).", "r²SCAN single point with band energies, 4 runs (11 atoms, 72 k-points): from 11 s (bands at 262 k-points) to 16 s (bands at 320 k-points) on 16 vCPUs (AMD EPYC), summing to 54 s.", "BoltzTraP2, band interpolation and Boltzmann transport (11 atoms, 6 bands, 638 irreducible k-points): 8 s on 4 vCPUs (Intel Xeon).", "Together these used 16 vCPU-minutes."]}}